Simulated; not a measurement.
{"material": "I4₁/amd TbVO₄(110) on Pmc2₁ AlInN₂(100) [wurtzite (11-20)]", "family": "junctions of semiconductors and insulators", "design": {"substrate": "AlInN2", "film": "TbVO4", "fit": 1}, "method": "One abrupt interface between two stoichiometric slabs in vacuum, at 0 K, with the film strained to the substrate. Indices are on the axes of each space group's standard setting. Each crystal was relaxed beforehand in r²SCAN+rVV10 in VASP. The learned potential PET-MAD ranked its faces and endings, and with D3 chose the arrangement, and but for magnetic metals and some other magnets set the film's thinning and inner displacements and each slab's far face, which DFT holds as they are. r²SCAN+rVV10 in our DFT code (PAW, 480 eV, dipole correction) relaxed up to 6 Å on each side of the interface, and the same atoms of each slab alone, for up to three pairs of endings. The values are those of the pair with the highest work of separation less the cost of its two cuts, which is the potential's less what the bare slabs gain in DFT. Band edges are those of the unstrained bulk crystals in HSE06, plus any spin–orbit shift from r²SCAN in VASP, lined up by the atoms' potentials in each slab's middle, and followed to the interface along any field there.", "check_against_measurements": {"summary": "The valence offsets were compared with published measurements on 103 pairs, whatever face was measured, and the conduction offsets on 40, many of them derived from measured gaps. They were 0.91 and 0.93 eV off (root mean square). Half of the valence offsets were within 0.38 eV, but 19 missed by over 1 eV, and the worst by 3.9 eV. Sorted afterwards, those with a face that is said to be made neutral by a partly filled plane, or with a warning of a field, did no better than predicting no change, and those with a gap of over 6 eV were about 1.2 eV off. The work and the dipole are unchecked. About a fifth of the library was added after this comparison: most of its magnets, ordered alloys and semimetals, every crystal of over 24 atoms, and those with Pr, Nd or a noble gas.", "properties": {"valence offset": {"bar": "missed, with a mean error in a change of 0.92 eV, against a bar of 0.35 and 1.76 for predicting no change", "least_change_taken_as_resolved": "0.95 eV"}, "conduction offset": {"bar": "missed, with a mean error in a change of 0.70 eV, against a bar of 0.35 and 1.42 for predicting no change", "least_change_taken_as_resolved": "0.95 eV"}}}, "known_limit": "Where our DFT code holds a lanthanide's 4f shell in the core, it uses pslibrary's PAW files with an added f projector. That projector was set by agreement with VASP, so a repeat in VASP isn't wholly independent.", "warnings": ["Under this face, AlInN₂'s ordered cell has planes with unlike shares of In and Al, where a random alloy's are alike. So its bare levels and the values belong to this ordering and ending, and needn't be the alloy's.", "The 4f electrons of Tb are held in the core, as for a trivalent atom, by pslibrary's PAW files with an added f projector that was set by agreement with VASP.", "AlInN₂ is a small ordered cell, which stands for a crystal whose mixed atoms are usually disordered. Its gap and band edges may differ from a random one's by a few tenths of an eV.", "Nothing tests how far the two crystals would react in time, or whether this interface could be grown. Other faces, endings or oxygen contents can give very different values."], "caution": "Some of these results are doubtful; see the notes after them.", "substrate": {"formula": "AlInN2", "space_group": "Pmc2_1", "lattice_lengths_A": [3.288, 5.762, 5.368], "face": "(100)", "cells_in_the_ending": 1, "outer_planes_before_relaxing": "Al₂N₂, In₂N₂ at 1.6 Å", "on_the_relaxed_bare_face": "each element's outermost atom lies at a depth of 0.0 Å for N, 0.3 Å for Al and 1.6 Å for In", "hse06_gap_eV": 2.51, "r2scan_rvv10_gap_without_spin_orbit_coupling_eV": 1.75, "spin_orbit_coupling_included": true, "bare_ionisation_energy_eV": 6.79, "bare_electron_affinity_eV": 4.27}, "film": {"formula": "TbVO4", "space_group": "I4_1/amd", "lattice_lengths_A": [7.128, 7.128, 6.293], "face": "(110)", "cells_in_the_ending": 1, "outer_planes_before_relaxing": "O₂, TbV at 0.9 Å, O₂ at 1.9 Å, O₂ at 2.5 Å", "on_the_relaxed_bare_face": "each element's outermost atom lies at a depth of 0.0 Å for O, 0.9 Å for V and 1.1 Å for Tb", "note": "The lattice lengths are the unstrained crystal's, and the bare levels the strained film's.", "hse06_gap_eV": 4.46, "r2scan_rvv10_gap_without_spin_orbit_coupling_eV": 3.3, "spin_orbit_coupling_included": true, "bare_ionisation_energy_eV": 8.96, "bare_electron_affinity_eV": 4.51}, "fit": "2 cells of TbVO₄(110) on 2 of AlInN₂(100), with [1-1-1] along [010], in 61.9 Å² and 192 atoms; the film is strained by +2.6% and −4.9% in the plane and +1.0% along its normal", "values": {"valence_offset_eV": -2.77, "conduction_offset_eV": -0.83, "work_of_separation_J_per_m2": 1.59, "shortest_distance_across_A": 1.79, "interface_dipole_eV": -0.6, "alignment": "staggered (type II), with the lower conduction edge in TbVO₄ and the higher valence edge in AlInN₂"}, "standard_errors": {}, "definitions": {"valence_offset_eV": "The film's valence edge less the substrate's.", "conduction_offset_eV": "The film's conduction edge less the substrate's.", "work_of_separation_J_per_m2": "The energy to part the interface into two relaxed slabs, with the film still strained.", "shortest_distance_across_A": "The shortest distance between an atom of the substrate and one of the film.", "interface_dipole_eV": "How far joining raises the film's levels against the substrate's, from where a common vacuum level puts them."}, "search": ["the learned potential PET-MAD, with D3's dispersion, relaxed 32 placings of 2 pairs of endings, and has a work of separation of 1.63 J/m² for this one", "AlInN₂ ends, before relaxing and in one cell of its face, in Al₂N₂, In₂N₂ at 1.6 Å", "TbVO₄ ends, before relaxing and in one cell of its face, in O₂, TbV at 0.9 Å, O₂ at 1.9 Å, O₂ at 2.5 Å", "AlInN₂'s indices are on its ordered cell's axes, and its (100) is the (11-20) face of its parent wurtzite", "the potential has no spin, and was given Y in place of Tb"], "other_endings": ["in the same DFT with AlInN₂ ending in In₂N₂, Al₂N₂ at 1.6 Å, which ranks 0.81 J/m² behind: valence offset −2.86 eV, conduction offset −0.92 eV, dipole +0.39 eV and work of separation 0.79 J/m², with a bare ionisation energy of 5.71 eV for AlInN₂ and V–N nearest across (its joined cell's furthest atom, of O, moved 1.62 Å; less sure, for a rearranged joined cell)"], "bonding": "shortest distance across 1.79 Å (O–Al, the film's atom first); contacts within 1.17 times their covalent radii and 0.7 Å of both atoms' shortest: O–Al 6.5 per nm² at 1.79–1.87 Å, V–N 1.6 per nm² at 2.37 Å, Tb–N 4.8 per nm² at 2.53–2.63 Å", "structure": {"cell_A": [[0.0, 5.762, 0.0], [-10.736, 0.0, 0.0], [0.0, 0.0, 53.76]], "symbols": "In In N N Al Al N N In In N N Al Al N N In In N N Al Al N N In In N N Al Al N N In In N N Al Al N N In In N N Al Al N N In In N N Al Al N N In In N N Al Al N N In In N N Al Al N N In In N N Al Al N N In In N N Al Al N N In In N N Al Al N N O O Tb V O O O O Tb V O O O O Tb V O O O O Tb V O O O O Tb V O O O O Tb V O O O O Tb V O O O O Tb V O O O O Tb V O O O O Tb V O O O O Tb V O O O O Tb V O O O O Tb V O O O O Tb V O O O O Tb V O O O O Tb V O O", "substrate_atoms": 96, "positions_from_the_learned_potential_A": [[-5.3, 4.85, 7.37], [-2.61, 0.91, 7.37], [-3.24, 4.69, 7.33], [-0.56, 1.07, 7.33], [-2.69, 3.81, 8.89], [-5.38, 1.95, 8.89], [-0.81, 3.65, 8.88], [-3.5, 2.11, 8.88], [-5.38, 4.75, 10.56], [-2.69, 1.01, 10.56], [-3.19, 4.67, 10.56], [-0.51, 1.1, 10.56], [-2.67, 3.81, 12.19], [-5.36, 1.96, 12.19], [-0.8, 3.65, 12.19], [-3.48, 2.11, 12.19], [-5.36, 4.75, 13.84], [-2.68, 1.01, 13.84], [-3.18, 4.67, 13.84], [-0.5, 1.09, 13.84], [-2.67, 3.81, 15.48], [-5.36, 1.96, 15.48], [-0.8, 3.65, 15.48], [-3.48, 2.11, 15.48], [-5.36, 4.75, 17.12], [-2.68, 1.01, 17.12], [-3.18, 4.67, 17.12], [-0.5, 1.09, 17.12], [-2.67, 3.81, 18.77], [-5.36, 1.96, 18.77], [-0.8, 3.65, 18.77], [-3.48, 2.11, 18.77], [-5.36, 4.75, 20.41], [-2.68, 1.01, 20.41], [-3.18, 4.67, 20.41], [-0.5, 1.09, 20.41], [-2.67, 3.77, 22.0], [-5.36, 1.94, 22.04], [-0.77, 3.7, 22.09], [-3.47, 2.07, 22.04], [-5.41, 4.72, 23.77], [-2.67, 0.92, 23.71], [-3.24, 4.63, 23.55], [-0.48, 1.16, 23.7], [-2.71, 3.6, 25.03], [-5.29, 1.91, 25.15], [-0.92, 3.77, 25.51], [-3.5, 2.0, 25.25], [-10.67, 4.85, 7.37], [-7.98, 0.91, 7.37], [-8.61, 4.69, 7.33], [-5.93, 1.07, 7.33], [-8.06, 3.81, 8.89], [-0.01, 1.95, 8.89], [-6.18, 3.65, 8.88], [-8.87, 2.11, 8.88], [-0.01, 4.75, 10.56], [-8.06, 1.01, 10.56], [-8.56, 4.67, 10.56], [-5.88, 1.1, 10.56], [-8.04, 3.81, 12.19], [-10.73, 1.96, 12.19], [-6.16, 3.65, 12.19], [-8.85, 2.11, 12.19], [-10.73, 4.75, 13.84], [-8.05, 1.01, 13.84], [-8.55, 4.67, 13.84], [-5.87, 1.09, 13.84], [-8.04, 3.81, 15.48], [-10.73, 1.96, 15.48], [-6.16, 3.65, 15.48], [-8.85, 2.11, 15.48], [-10.73, 4.75, 17.12], [-8.05, 1.01, 17.12], [-8.55, 4.67, 17.12], [-5.87, 1.09, 17.12], [-8.04, 3.81, 18.77], [-10.73, 1.96, 18.77], [-6.16, 3.65, 18.77], [-8.85, 2.11, 18.77], [-10.73, 4.75, 20.41], [-8.05, 1.01, 20.41], [-8.55, 4.67, 20.41], [-5.87, 1.09, 20.41], [-8.05, 3.82, 22.05], [-10.71, 1.98, 22.06], [-6.16, 3.66, 22.07], [-8.83, 2.11, 22.09], [-0.04, 4.81, 23.83], [-8.1, 1.1, 23.86], [-8.59, 4.74, 23.63], [-5.94, 1.05, 23.61], [-8.07, 3.92, 25.22], [-0.02, 2.16, 25.3], [-6.22, 3.57, 25.49], [-8.87, 2.25, 25.56], [-0.45, 3.77, 46.43], [-8.26, 3.62, 46.42], [-1.67, 2.26, 45.28], [-9.72, 3.7, 45.58], [-10.11, 2.32, 44.59], [-9.33, 5.08, 44.6], [-1.22, 0.7, 43.76], [-7.49, 0.94, 43.76], [-9.72, 0.82, 42.93], [-1.67, 5.14, 42.8], [-0.25, 4.84, 41.92], [-8.46, 2.54, 41.92], [-8.45, 5.43, 41.31], [-0.25, 1.96, 41.3], [-9.72, 3.7, 40.35], [-1.67, 2.26, 40.39], [-7.51, 3.84, 39.41], [-1.2, 3.56, 39.42], [-9.25, 2.11, 38.74], [-10.2, 5.28, 38.74], [-1.67, 5.14, 37.81], [-9.72, 0.82, 37.76], [-8.31, 0.54, 36.84], [-0.4, 1.09, 36.84], [-0.4, 3.97, 36.23], [-8.31, 3.42, 36.22], [-1.67, 2.26, 35.26], [-9.72, 3.7, 35.3], [-10.2, 2.4, 34.32], [-9.25, 5.0, 34.33], [-1.2, 0.67, 33.65], [-7.51, 0.96, 33.65], [-9.72, 0.82, 32.72], [-1.67, 5.14, 32.67], [-0.27, 4.86, 31.72], [-8.44, 2.57, 31.75], [-8.45, 5.51, 31.07], [-0.23, 2.07, 31.18], [-9.73, 3.69, 30.15], [-1.63, 2.2, 30.21], [-7.7, 3.92, 29.2], [-1.22, 3.4, 29.07], [-9.0, 1.73, 28.4], [-10.26, 5.15, 28.46], [-1.69, 5.12, 27.61], [-9.57, 0.48, 27.37], [-8.49, 5.22, 26.49], [-0.39, 0.93, 26.62], [-5.81, 0.89, 46.43], [-2.89, 0.74, 46.42], [-7.04, 5.14, 45.28], [-4.35, 0.82, 45.58], [-4.75, 5.2, 44.59], [-3.96, 2.2, 44.6], [-6.59, 3.58, 43.76], [-2.12, 3.82, 43.76], [-4.35, 3.7, 42.93], [-7.04, 2.26, 42.8], [-5.62, 1.96, 41.92], [-3.09, 5.43, 41.92], [-3.08, 2.55, 41.31], [-5.62, 4.84, 41.3], [-4.35, 0.82, 40.35], [-7.04, 5.14, 40.39], [-2.15, 0.96, 39.41], [-6.56, 0.67, 39.42], [-3.88, 5.0, 38.74], [-4.83, 2.4, 38.74], [-7.04, 2.26, 37.81], [-4.35, 3.7, 37.76], [-2.94, 3.42, 36.84], [-5.77, 3.97, 36.84], [-5.76, 1.09, 36.23], [-2.94, 0.54, 36.22], [-7.04, 5.14, 35.26], [-4.35, 0.82, 35.3], [-4.83, 5.28, 34.32], [-3.88, 2.12, 34.33], [-6.56, 3.56, 33.65], [-2.14, 3.84, 33.65], [-4.35, 3.7, 32.72], [-7.04, 2.26, 32.67], [-5.6, 1.97, 31.78], [-3.13, 5.42, 31.81], [-3.11, 2.58, 31.02], [-5.68, 4.81, 31.07], [-4.33, 0.79, 30.35], [-7.06, 5.21, 30.13], [-1.91, 0.72, 29.51], [-6.47, 0.81, 29.27], [-3.89, 0.23, 28.26], [-5.4, 3.89, 28.14], [-7.02, 2.41, 27.59], [-4.88, 5.14, 27.16], [-3.47, 4.62, 26.3], [-5.86, 0.76, 26.5]], "relaxed_positions_A": [[-5.3, 4.85, 7.37], [-2.61, 0.91, 7.37], [-3.24, 4.69, 7.33], [-0.56, 1.07, 7.33], [-2.69, 3.81, 8.89], [-5.38, 1.95, 8.89], [-0.81, 3.65, 8.88], [-3.5, 2.11, 8.88], [-5.38, 4.75, 10.56], [-2.69, 1.01, 10.56], [-3.19, 4.67, 10.56], [-0.51, 1.1, 10.56], [-2.67, 3.81, 12.19], [-5.36, 1.96, 12.19], [-0.8, 3.65, 12.19], [-3.48, 2.11, 12.19], [-5.36, 4.75, 13.84], [-2.68, 1.01, 13.84], [-3.18, 4.67, 13.84], [-0.5, 1.09, 13.84], [-2.67, 3.81, 15.48], [-5.36, 1.96, 15.48], [-0.8, 3.65, 15.48], [-3.48, 2.11, 15.48], [-5.36, 4.75, 17.12], [-2.68, 1.01, 17.12], [-3.18, 4.67, 17.12], [-0.5, 1.09, 17.12], [-2.67, 3.81, 18.77], [-5.36, 1.96, 18.77], [-0.8, 3.65, 18.77], [-3.48, 2.11, 18.77], [-5.36, 4.75, 20.41], [-2.68, 1.01, 20.41], [-3.18, 4.67, 20.41], [-0.5, 1.09, 20.41], [-2.67, 3.77, 21.99], [-5.36, 1.95, 22.04], [-0.77, 3.7, 22.11], [-3.47, 2.07, 22.05], [-5.4, 4.73, 23.77], [-2.65, 0.91, 23.7], [-3.24, 4.62, 23.55], [-0.46, 1.18, 23.72], [-2.7, 3.56, 25.01], [-5.25, 1.89, 25.18], [-0.92, 3.79, 25.53], [-3.45, 1.96, 25.3], [-10.67, 4.85, 7.37], [-7.98, 0.91, 7.37], [-8.61, 4.69, 7.33], [-5.93, 1.07, 7.33], [-8.06, 3.81, 8.89], [-0.01, 1.95, 8.89], [-6.18, 3.65, 8.88], [-8.87, 2.11, 8.88], [-0.01, 4.75, 10.56], [-8.06, 1.01, 10.56], [-8.56, 4.67, 10.56], [-5.88, 1.1, 10.56], [-8.04, 3.81, 12.19], [-10.73, 1.96, 12.19], [-6.16, 3.65, 12.19], [-8.85, 2.11, 12.19], [-10.73, 4.75, 13.84], [-8.05, 1.01, 13.84], [-8.55, 4.67, 13.84], [-5.87, 1.09, 13.84], [-8.04, 3.81, 15.48], [-10.73, 1.96, 15.48], [-6.16, 3.65, 15.48], [-8.85, 2.11, 15.48], [-10.73, 4.75, 17.12], [-8.05, 1.01, 17.12], [-8.55, 4.67, 17.12], [-5.87, 1.09, 17.12], [-8.04, 3.81, 18.77], [-10.73, 1.96, 18.77], [-6.16, 3.65, 18.77], [-8.85, 2.11, 18.77], [-10.73, 4.75, 20.41], [-8.05, 1.01, 20.41], [-8.55, 4.67, 20.41], [-5.87, 1.09, 20.41], [-8.04, 3.83, 22.05], [-10.7, 1.99, 22.06], [-6.16, 3.66, 22.09], [-8.82, 2.12, 22.1], [-0.03, 4.82, 23.83], [-8.09, 1.12, 23.87], [-8.56, 4.75, 23.66], [-5.92, 1.07, 23.63], [-8.05, 3.96, 25.26], [-0.0, 2.18, 25.31], [-6.18, 3.61, 25.57], [-8.85, 2.28, 25.62], [-0.49, 3.74, 46.4], [-8.3, 3.59, 46.39], [-1.71, 2.23, 45.25], [-9.77, 3.67, 45.55], [-10.16, 2.29, 44.56], [-9.38, 5.05, 44.57], [-1.27, 0.67, 43.73], [-7.54, 0.91, 43.74], [-9.77, 0.78, 42.9], [-1.72, 5.11, 42.78], [-0.3, 4.81, 41.89], [-8.5, 2.51, 41.89], [-8.5, 5.4, 41.28], [-0.3, 1.93, 41.27], [-9.77, 3.67, 40.32], [-1.72, 2.22, 40.36], [-7.56, 3.81, 39.38], [-1.24, 3.52, 39.39], [-9.3, 2.08, 38.71], [-10.24, 5.25, 38.71], [-1.72, 5.11, 37.78], [-9.77, 0.78, 37.73], [-8.36, 0.5, 36.81], [-0.44, 1.06, 36.81], [-0.44, 3.94, 36.2], [-8.36, 3.38, 36.2], [-1.72, 2.23, 35.23], [-9.77, 3.66, 35.27], [-10.25, 2.37, 34.29], [-9.3, 4.96, 34.3], [-1.24, 0.64, 33.62], [-7.56, 0.93, 33.62], [-9.77, 0.78, 32.69], [-1.72, 5.11, 32.64], [-0.32, 4.82, 31.7], [-8.49, 2.54, 31.73], [-8.5, 5.45, 31.07], [-0.29, 2.03, 31.17], [-9.77, 3.63, 30.08], [-1.69, 2.2, 30.2], [-7.72, 3.9, 29.18], [-1.28, 3.39, 29.06], [-9.09, 1.74, 28.46], [-10.32, 5.15, 28.48], [-1.78, 5.14, 27.56], [-9.63, 0.5, 27.4], [-8.51, 5.26, 26.53], [-0.41, 0.95, 26.62], [-5.86, 0.86, 46.4], [-2.94, 0.71, 46.39], [-7.08, 5.11, 45.25], [-4.4, 0.79, 45.55], [-4.79, 5.17, 44.56], [-4.01, 2.17, 44.57], [-6.64, 3.55, 43.73], [-2.17, 3.79, 43.74], [-4.4, 3.67, 42.9], [-7.08, 2.22, 42.78], [-5.66, 1.93, 41.89], [-3.14, 5.39, 41.89], [-3.13, 2.52, 41.28], [-5.67, 4.81, 41.27], [-4.4, 0.79, 40.32], [-7.09, 5.11, 40.36], [-2.19, 0.93, 39.38], [-6.61, 0.64, 39.39], [-3.93, 4.96, 38.71], [-4.88, 2.37, 38.71], [-7.09, 2.22, 37.78], [-4.4, 3.66, 37.73], [-2.99, 3.39, 36.81], [-5.81, 3.94, 36.81], [-5.81, 1.06, 36.2], [-2.99, 0.5, 36.2], [-7.08, 5.11, 35.23], [-4.4, 0.78, 35.27], [-4.88, 5.25, 34.29], [-3.93, 2.08, 34.3], [-6.61, 3.52, 33.62], [-2.19, 3.81, 33.62], [-4.4, 3.66, 32.69], [-7.09, 2.22, 32.64], [-5.66, 1.92, 31.76], [-3.17, 5.41, 31.79], [-3.17, 2.57, 31.02], [-5.71, 4.78, 31.06], [-4.37, 0.76, 30.25], [-7.1, 5.16, 30.14], [-2.0, 0.73, 29.48], [-6.53, 0.76, 29.27], [-3.97, 0.1, 28.22], [-5.41, 3.72, 28.16], [-7.07, 2.32, 27.56], [-4.98, 4.96, 27.09], [-3.53, 4.54, 26.26], [-5.86, 0.7, 26.49]], "largest_force_eV_per_A": 0.071}, "notes_on_the_results": {"warnings": ["The joined cell has rearranged, moving an atom of O in TbVO₄ by 2.5 Å, and another search could end elsewhere."]}, "run_times": ["structure search with the learned potential PET-MAD and D3 (192 atoms): 607 s on 16 vCPUs (AMD EPYC).", "r²SCAN+rVV10 potentials and edges of a bulk crystal in our DFT code, 2 runs (8 to 12 atoms): 5 to 8 s each on 16 vCPUs (AMD EPYC).", "HSE06 band edges of a bulk crystal in our DFT code (8 atoms): 9 s on 16 vCPUs (AMD EPYC).", "HSE06 band edges of a bulk crystal in our DFT code (12 atoms): 52 s on 16 vCPUs (AMD EPYC).", "r²SCAN+rVV10 relaxation of a slab in our DFT code, 5 runs (96 to 192 atoms): 117 to 1,179 s each on 16 vCPUs (Intel Xeon).", "r²SCAN+rVV10 single point of a slab in our DFT code, 5 runs (96 to 192 atoms): 32 to 203 s each on 16 vCPUs (Intel Xeon)."]}